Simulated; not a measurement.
{"formula": "PtGe4", "space_group": "P4/nbm", "property": "orbital make-up of the electronic states", "method": {"name": "r²SCAN, with Löwdin's projections of the states", "program": "our DFT code", "known_error": "In our tests on 61 crystals, our DFT code and VASP agreed within 0.05 eV on a centre and 1 point on a share nine times in ten, but another choice of orbitals often changes a share by 10 to 60% of itself, and typically moves a centre by 0.1 eV, or by 0.3 for an early metal's d and 0.7 for a metal's p."}, "notes": ["Our DFT code projects the states on free atoms' orbitals, made orthogonal by Löwdin's method, and our own script averages over energy, so counts and shares are approximate.", "A shell's centre is the mean energy of the middle 80% of its filled states, over all its element's atoms, and its marks are the means around their 10% and 90% points. Its count includes its share of the bonds, so a formally empty shell has one too.", "Energies are from the Fermi level, and states are counted down to −12 eV, or −17 for Ge 4s and Ge 4p. A shell may have gaps between its marks, so its centre is a mean and needn't be a level. Weight in a distant band can pull a mark far out, and the centre too.", "Densities of states are of both spins, and are converged to about 5%, except beside narrow peaks and in dips. Those at the Fermi level are averaged over about 0.1 eV, so beside a steep edge they take in its tail.", "The rest of the states lies in shells that aren't named, such as most elements' outer s, or in no orbital, as between the atoms. Most metals' empty p shells aren't projected on, so their neighbours' counts and shares take in part of that weight.", "These states are calculated without spin–orbit coupling, which would split Pt 5d."], "structure": {"origin_choice": 2, "cell": {"a": 6.012, "c": 4.952}, "sites": [["Pt", "2a", 0.25, 0.25, 0], ["Ge", "8m", 0.0878, 0.9122, 0.2632]], "relaxed_in": "r²SCAN", "starting_structure": "a guess, made by putting other elements into another crystal's structure, and relaxing or resizing it with learned potentials"}, "values": {"filled_shells": {"Pt 5d": {"electrons_per_atom": 8.8, "centre_eV": -4.53, "lower_mark_eV": -7.0, "upper_mark_eV": -2.6}, "Ge 4s": {"electrons_per_atom": 1.6, "centre_eV": -8.06, "lower_mark_eV": -11.9, "upper_mark_eV": -2.3}, "Ge 4p": {"electrons_per_atom": 2.4, "centre_eV": -4.12, "lower_mark_eV": -10.0, "upper_mark_eV": -0.8}}, "states_at_the_fermi_level_per_eV_per_atom": 0.37, "mean_states_per_eV_per_atom_in_ranges_from_the_fermi_level": {"−1.5 to 0 eV": 0.36, "−0.3 to 0 eV": 0.37, "0 to 0.3 eV": 0.42, "0 to 1.5 eV": 0.34}, "shares_at_the_fermi_level_percent": {"Ge 4p": 63, "Ge 4s": 20, "Pt 5d": 13, "the rest": 4}, "states_at_the_fermi_level_per_eV_per_atom_of_its_element": {"Pt 5d": 0.23, "Ge 4s": 0.093, "Ge 4p": 0.29}}, "ground_state": {"method": "r²SCAN", "program": "our DFT code", "energy_above_hull_meV_per_atom": 223, "magnetic_order": "none"}, "notes_on_the_results": {"notes": ["Within 1.5 eV of the Fermi level the density of states, per eV and atom and averaged over about 0.1 eV, is highest (0.45) at the lower end of that range. Within 1.5 eV of the Fermi level it is lowest (0.27) at −0.65 eV.", "The remaining notes are on the crystal's structure and ground state.", "Another structure of this formula, one built by analogy with a form of PtSn₄, in space group Ccce, lies 60 meV per atom below the crystal."]}, "run_times": {"this_property": ["Our DFT code, r²SCAN single point with density of states (10 atoms, 252 k-points, 1,573-point k-mesh for the density of states): 18 s on 16 vCPUs (AMD EPYC)."]}}